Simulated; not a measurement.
{"material": "Im-3m W(110) on Fd-3m La₂Hf₂O₇(110)", "family": "metals on semiconductors and insulators", "design": {"substrate": "La2Hf2O7", "film": "W", "fit": 1}, "method": "One abrupt interface between two stoichiometric slabs in vacuum, at 0 K, with the film strained to the substrate. Indices are on the axes of each space group's standard setting. Each crystal was relaxed beforehand in r²SCAN+rVV10 in VASP. The learned potential PET-MAD ranked its faces and endings, and with D3 chose the arrangement, and but for magnetic metals and some other magnets set the film's thinning and inner displacements and each slab's far face, which DFT holds as they are. r²SCAN+rVV10 in our DFT code (PAW, 480 eV, dipole correction) relaxed up to 6 Å on each side of the interface, and the same atoms of each slab alone, for up to three pairs of endings. The values are those of the pair with the highest work of separation less the cost of its two cuts, which is the potential's less what the bare slabs gain in DFT. Band edges are those of the unstrained bulk crystals in HSE06, plus any spin–orbit shift from r²SCAN in VASP, lined up by the atoms' potentials in each slab's middle, and followed to the interface along any field there.", "check_against_measurements": {"summary": "The barriers were compared with published measurements on 249 pairs, whatever face was measured and with a pair's two barriers related by its measured gap, and were 0.45 eV off for electrons and 0.53 for holes (root mean square), with the largest misses on wide gaps. Their differences between two substrates under one metal beat predicting none, though for electrons only narrowly without the gaps of over 5 eV, but those between two metals on one substrate didn't: they were 0.44 eV off against 0.38, though 70% of those measured at 0.2 eV or more had the right sign. The works were compared with those of 62 pairs, mostly from liquid drops on ceramics or glass and then raised by 28% (the median by which the solid metals' calculated surface energies exceed their liquids' measured surface tensions), and were 0.76 J/m² too high on average, most of all on nitrides, SiC and diamond, and their differences were worse than predicting none (1.04 against 0.54 J/m²). The dipole is unchecked. Where two metals' barriers were calculated to differ by 0.65 eV or more, the measured difference was typically a third of that, so a ranking of metals is the calculation's, and may not hold in real contacts. The 25 electron barriers that were calculated at 0.6 eV or less, with 1.5 eV or more for holes, were 0.5 eV too low on average. About a fifth of the library was added after this comparison: most of its magnets, ordered alloys and semimetals, every crystal of over 24 atoms, and those with Pr, Nd or a noble gas. Eleven electron barriers with those metals, seven of them Cr's, were then 0.77 eV off, or 0.43 without Cr on BN, which was 2.2 eV too low. Three more were stopped unfinished.", "properties": {"electron barrier": {"bar": "missed, with an error in a change of substrate of 0.63 eV, against a bar of 0.40 and 1.31 for predicting no change", "least_change_taken_as_resolved": "0.65 eV"}, "hole barrier": {"bar": "missed, with an error in a change of substrate of 0.80 eV, against a bar of 0.40 and 1.71 for predicting no change", "least_change_taken_as_resolved": "0.8 eV"}}, "failed": {"a barrier's change between two metals on one substrate": "an error of 0.44 eV, against a bar of 0.40 and 0.38 for predicting no change", "work of separation": "an error in a change of 1.04 J/m², against a bar of 0.45 and 0.54 for predicting no change"}}, "warnings": ["Nothing tests how far the two crystals would react in time, or whether this interface could be grown. Other faces, endings or oxygen contents can give very different values."], "caution": "Some of these results are doubtful; see the notes after them.", "substrate": {"formula": "La2Hf2O7", "space_group": "Fd-3m", "lattice_lengths_A": [10.736, 10.736, 10.736], "face": "(110)", "cells_in_the_ending": 1, "outer_planes_before_relaxing": "O₂, LaHf at 0.3 Å, O₂ at 0.7 Å, La₂Hf₂O₆ at 2.2 Å (the cut goes through a plane of O₄, and leaves it partly filled, with O₂)", "on_the_relaxed_bare_face": "each element's outermost atom lies at a depth of 0.0 Å for O, 0.2 Å for La and 0.3 Å for Hf", "hse06_gap_eV": 5.9, "r2scan_rvv10_gap_without_spin_orbit_coupling_eV": 4.76, "spin_orbit_coupling_included": true, "bare_ionisation_energy_eV": 6.66, "bare_electron_affinity_eV": 0.76}, "film": {"formula": "W", "space_group": "Im-3m", "lattice_lengths_A": [3.159, 3.159, 3.159], "face": "(110)", "cells_in_the_ending": 1, "outer_planes_before_relaxing": "W, W at 2.2 Å", "note": "The lattice lengths are the unstrained crystal's, and the bare levels the strained film's.", "bare_work_function_eV": 5.08}, "fit": "12 cells of W(110) on 1 of La₂Hf₂O₇(110), with [1-12] along [1-10], in 81.5 Å² and 182 atoms; the film is strained by −1.9% and −1.9% in the plane and +1.6% along its normal", "values": {"electron_barrier_eV": 2.29, "hole_barrier_eV": 3.61, "work_of_separation_J_per_m2": 1.14, "shortest_distance_across_A": 1.88, "interface_dipole_eV": 2.03}, "standard_errors": {}, "definitions": {"electron_barrier_eV": "The substrate's conduction edge less the Fermi level.", "hole_barrier_eV": "The Fermi level less the substrate's valence edge.", "work_of_separation_J_per_m2": "The energy to part the interface into two relaxed slabs, with the film still strained.", "shortest_distance_across_A": "The shortest distance between an atom of the substrate and one of the film.", "interface_dipole_eV": "How far joining raises the film's levels against the substrate's, from where a common vacuum level puts them."}, "search": ["the learned potential PET-MAD, with D3's dispersion, relaxed 32 placings, and has a work of separation of 1.01 J/m² for this one", "La₂Hf₂O₇ ends, before relaxing and in one cell of its face, in O₂, LaHf at 0.3 Å, O₂ at 0.7 Å, La₂Hf₂O₆ at 2.2 Å (the cut goes through a plane of O₄, and leaves it partly filled, with O₂)"], "other_endings": [], "bonding": "shortest distance across 1.88 Å (W–O, the film's atom first); contacts within 1.17 times their covalent radii and 0.7 Å of both atoms' shortest: W–O 2.5 per nm² at 1.88–1.96 Å, W–La 3.7 per nm² at 3.06–3.73 Å, W–Hf 2.5 per nm² at 3.13–3.54 Å", "structure": {"cell_A": [[7.592, 0.0, 0.0], [0.0, 10.736, 0.0], [0.0, 0.0, 46.08]], "symbols": "O O La Hf O O La La Hf Hf O O O O O O O O O O La La Hf Hf O O O O La La Hf Hf O O O O O O O O O O La La Hf Hf O O O O La La Hf Hf O O O O O O O O O O La La Hf Hf O O O O La La Hf Hf O O O O O O O O O O La La Hf Hf O O O O La La Hf Hf O O O O O O O O La Hf O O W W W W W W W W W W W W W W W W W W W W W W W W W W W W W W W W W W W W W W W W W W W W W W W W W W W W W W W W W W W W W W W W W W W W W W W W", "substrate_atoms": 110, "positions_from_the_learned_potential_A": [[5.9, 8.11, 6.51], [1.69, 8.11, 6.5], [3.79, 9.57, 6.71], [7.59, 9.23, 6.85], [1.48, 0.01, 7.06], [6.12, 0.01, 7.06], [1.92, 6.7, 8.47], [5.67, 6.7, 8.47], [1.8, 1.2, 8.66], [5.79, 1.2, 8.66], [3.79, 8.3, 8.53], [0.0, 5.51, 8.61], [0.0, 2.12, 8.59], [3.8, 0.72, 8.34], [0.0, 8.55, 8.66], [3.8, 5.18, 8.58], [1.58, 10.7, 10.16], [2.26, 2.7, 10.03], [5.34, 2.7, 10.03], [6.01, 10.7, 10.17], [7.59, 4.04, 10.33], [3.8, 9.26, 10.57], [7.59, 9.32, 10.55], [3.79, 4.1, 10.35], [6.01, 8.07, 10.84], [5.35, 5.36, 10.85], [2.24, 5.36, 10.85], [1.58, 8.07, 10.84], [5.69, 1.34, 12.37], [1.9, 1.34, 12.37], [5.69, 6.71, 12.37], [1.9, 6.71, 12.37], [7.59, 2.68, 12.37], [3.8, 10.74, 12.37], [3.8, 7.57, 12.37], [0.0, 5.85, 12.37], [3.8, 3.16, 12.37], [0.0, 10.26, 12.37], [5.35, 5.37, 13.93], [6.03, 8.05, 13.93], [1.56, 8.05, 13.93], [2.24, 5.37, 13.93], [3.8, 9.39, 14.27], [0.0, 4.03, 14.27], [3.8, 4.03, 14.27], [0.0, 9.39, 14.27], [2.24, 2.68, 14.61], [1.56, 10.74, 14.61], [6.03, 10.74, 14.61], [5.35, 2.68, 14.61], [1.9, 6.71, 16.17], [5.69, 6.71, 16.17], [1.9, 1.34, 16.17], [5.69, 1.34, 16.17], [3.8, 8.05, 16.17], [0.0, 5.37, 16.17], [0.0, 2.2, 16.17], [3.8, 0.48, 16.17], [0.0, 8.53, 16.17], [3.8, 4.89, 16.17], [1.56, 0.0, 17.73], [2.24, 2.68, 17.73], [5.35, 2.68, 17.73], [6.03, 0.0, 17.73], [0.0, 4.03, 18.07], [3.8, 9.39, 18.07], [0.0, 9.39, 18.07], [3.8, 4.03, 18.07], [6.03, 8.05, 18.41], [5.35, 5.37, 18.41], [2.24, 5.37, 18.41], [1.56, 8.05, 18.41], [5.68, 1.4, 19.91], [1.93, 1.41, 19.93], [5.71, 6.67, 19.95], [1.88, 6.67, 19.94], [0.0, 2.7, 19.99], [3.8, 10.73, 19.98], [3.79, 7.56, 19.97], [0.0, 5.86, 19.94], [3.8, 3.19, 19.99], [7.58, 10.25, 19.99], [5.37, 5.35, 21.48], [6.03, 8.05, 21.5], [1.55, 8.03, 21.53], [2.22, 5.36, 21.49], [3.82, 9.2, 21.75], [7.58, 4.07, 21.98], [3.8, 4.12, 21.97], [7.58, 9.32, 21.83], [2.26, 2.71, 22.24], [1.64, 10.7, 22.15], [5.96, 10.7, 22.19], [5.38, 2.75, 22.26], [1.9, 6.69, 23.76], [5.66, 6.69, 24.0], [1.85, 1.25, 23.61], [5.8, 1.29, 23.61], [3.79, 8.25, 23.87], [7.56, 5.51, 23.72], [0.04, 2.14, 23.74], [3.83, 1.07, 24.12], [7.53, 8.57, 23.76], [3.8, 5.21, 23.72], [1.61, 10.55, 25.07], [6.13, 0.04, 25.21], [3.9, 9.83, 25.62], [0.0, 9.44, 25.59], [5.9, 8.2, 26.07], [1.2, 7.62, 26.0], [4.88, 4.7, 39.58], [3.61, 3.81, 37.39], [4.87, 4.7, 35.13], [3.6, 3.81, 32.87], [4.88, 4.7, 30.6], [3.62, 3.8, 28.44], [4.88, 7.39, 39.58], [3.61, 6.49, 37.39], [4.87, 7.39, 35.13], [3.61, 6.49, 32.86], [4.88, 7.38, 30.61], [3.63, 6.48, 28.45], [7.41, 6.49, 39.58], [6.14, 5.6, 37.39], [7.4, 6.49, 35.13], [6.14, 5.6, 32.86], [7.39, 6.52, 30.54], [6.18, 5.58, 28.39], [2.35, 5.6, 39.58], [1.08, 4.7, 37.39], [2.34, 5.6, 35.13], [1.07, 4.71, 32.86], [2.32, 5.62, 30.59], [1.09, 4.71, 28.41], [4.88, 10.07, 39.58], [3.61, 9.18, 37.39], [4.87, 10.07, 35.13], [3.61, 9.17, 32.88], [4.91, 10.05, 30.62], [3.57, 9.16, 28.54], [7.41, 9.18, 39.58], [6.14, 8.28, 37.39], [7.4, 9.18, 35.13], [6.14, 8.28, 32.86], [7.41, 9.14, 30.55], [6.06, 8.24, 28.04], [2.35, 8.28, 39.58], [1.08, 7.39, 37.39], [2.34, 8.28, 35.13], [1.07, 7.38, 32.86], [2.33, 8.28, 30.63], [1.15, 7.43, 27.86], [4.88, 2.02, 39.58], [3.61, 1.12, 37.39], [4.87, 2.02, 35.13], [3.61, 1.12, 32.87], [4.88, 2.02, 30.62], [3.61, 1.12, 28.47], [7.41, 1.12, 39.58], [6.14, 0.23, 37.39], [7.4, 1.12, 35.13], [6.14, 0.22, 32.86], [7.4, 1.12, 30.6], [6.15, 0.23, 28.38], [2.35, 0.23, 39.58], [1.08, 10.07, 37.39], [2.34, 0.23, 35.13], [1.07, 10.07, 32.87], [2.34, 0.24, 30.65], [1.07, 10.1, 28.42], [7.41, 3.81, 39.58], [6.14, 2.91, 37.39], [7.4, 3.81, 35.13], [6.14, 2.91, 32.86], [7.41, 3.81, 30.6], [6.14, 2.91, 28.41], [2.35, 2.91, 39.58], [1.08, 2.02, 37.39], [2.34, 2.91, 35.13], [1.08, 2.02, 32.87], [2.34, 2.92, 30.62], [1.08, 2.02, 28.41]], "relaxed_positions_A": [[5.9, 8.11, 6.51], [1.69, 8.11, 6.5], [3.79, 9.57, 6.71], [7.59, 9.23, 6.85], [1.48, 0.01, 7.06], [6.12, 0.01, 7.06], [1.92, 6.7, 8.47], [5.67, 6.7, 8.47], [1.8, 1.2, 8.66], [5.79, 1.2, 8.66], [3.79, 8.3, 8.53], [0.0, 5.51, 8.61], [0.0, 2.12, 8.59], [3.8, 0.72, 8.34], [0.0, 8.55, 8.66], [3.8, 5.18, 8.58], [1.58, 10.7, 10.16], [2.26, 2.7, 10.03], [5.34, 2.7, 10.03], [6.01, 10.7, 10.17], [7.59, 4.04, 10.33], [3.8, 9.26, 10.57], [7.59, 9.32, 10.55], [3.79, 4.1, 10.35], [6.01, 8.07, 10.84], [5.35, 5.36, 10.85], [2.24, 5.36, 10.85], [1.58, 8.07, 10.84], [5.69, 1.34, 12.37], [1.9, 1.34, 12.37], [5.69, 6.71, 12.37], [1.9, 6.71, 12.37], [7.59, 2.68, 12.37], [3.8, 10.74, 12.37], [3.8, 7.57, 12.37], [0.0, 5.85, 12.37], [3.8, 3.16, 12.37], [0.0, 10.26, 12.37], [5.35, 5.37, 13.93], [6.03, 8.05, 13.93], [1.56, 8.05, 13.93], [2.24, 5.37, 13.93], [3.8, 9.39, 14.27], [0.0, 4.03, 14.27], [3.8, 4.03, 14.27], [0.0, 9.39, 14.27], [2.24, 2.68, 14.61], [1.56, 10.74, 14.61], [6.03, 10.74, 14.61], [5.35, 2.68, 14.61], [1.9, 6.71, 16.17], [5.69, 6.71, 16.17], [1.9, 1.34, 16.17], [5.69, 1.34, 16.17], [3.8, 8.05, 16.17], [0.0, 5.37, 16.17], [0.0, 2.2, 16.17], [3.8, 0.48, 16.17], [0.0, 8.53, 16.17], [3.8, 4.89, 16.17], [1.56, 0.0, 17.73], [2.24, 2.68, 17.73], [5.35, 2.68, 17.73], [6.03, 0.0, 17.73], [0.0, 4.03, 18.07], [3.8, 9.39, 18.07], [0.0, 9.39, 18.07], [3.8, 4.03, 18.07], [6.03, 8.05, 18.41], [5.35, 5.37, 18.41], [2.24, 5.37, 18.41], [1.56, 8.05, 18.41], [5.68, 1.39, 19.94], [1.93, 1.39, 19.96], [5.71, 6.67, 19.96], [1.88, 6.68, 19.95], [0.0, 2.7, 19.99], [3.81, 10.71, 20.0], [3.79, 7.55, 19.97], [0.0, 5.85, 19.94], [3.81, 3.19, 19.99], [7.6, 10.27, 19.98], [5.34, 5.37, 21.49], [6.06, 8.12, 21.39], [1.57, 8.04, 21.54], [2.22, 5.37, 21.52], [3.86, 9.17, 21.78], [7.56, 4.09, 21.97], [3.8, 4.12, 21.98], [7.6, 9.33, 21.83], [2.24, 2.71, 22.21], [1.65, 10.72, 22.17], [6.0, 10.74, 22.22], [5.4, 2.76, 22.24], [1.88, 6.66, 23.79], [5.6, 6.53, 24.29], [1.85, 1.29, 23.61], [5.82, 1.34, 23.63], [3.83, 8.17, 23.9], [7.52, 5.51, 23.73], [0.05, 2.18, 23.77], [3.84, 1.06, 24.08], [7.51, 8.54, 23.75], [3.77, 5.12, 23.78], [1.62, 10.53, 25.03], [6.14, 0.05, 25.19], [3.92, 9.87, 25.56], [0.01, 9.44, 25.54], [5.91, 8.24, 26.1], [1.12, 7.58, 26.01], [4.85, 4.71, 39.56], [3.59, 3.81, 37.37], [4.85, 4.7, 35.12], [3.58, 3.82, 32.85], [4.84, 4.7, 30.56], [3.59, 3.81, 28.33], [4.85, 7.39, 39.56], [3.59, 6.49, 37.37], [4.85, 7.39, 35.12], [3.58, 6.49, 32.84], [4.85, 7.37, 30.59], [3.59, 6.49, 28.38], [7.38, 6.49, 39.56], [6.12, 5.6, 37.37], [7.38, 6.49, 35.12], [6.12, 5.6, 32.85], [7.37, 6.51, 30.54], [6.13, 5.59, 28.4], [2.32, 5.6, 39.56], [1.05, 4.71, 37.37], [2.32, 5.6, 35.12], [1.05, 4.71, 32.84], [2.3, 5.62, 30.54], [1.05, 4.7, 28.36], [4.85, 10.07, 39.56], [3.59, 9.18, 37.37], [4.85, 10.07, 35.12], [3.58, 9.17, 32.86], [4.87, 10.05, 30.58], [3.54, 9.14, 28.5], [7.38, 9.18, 39.56], [6.12, 8.28, 37.37], [7.38, 9.18, 35.12], [6.11, 8.28, 32.85], [7.38, 9.15, 30.53], [6.04, 8.25, 28.05], [2.32, 8.28, 39.56], [1.05, 7.39, 37.37], [2.32, 8.28, 35.12], [1.05, 7.39, 32.85], [2.3, 8.28, 30.6], [1.1, 7.41, 27.88], [4.85, 2.02, 39.56], [3.59, 1.13, 37.37], [4.85, 2.02, 35.12], [3.58, 1.12, 32.85], [4.84, 2.03, 30.58], [3.56, 1.12, 28.44], [7.38, 1.13, 39.56], [6.12, 0.23, 37.37], [7.38, 1.13, 35.12], [6.11, 0.23, 32.84], [7.37, 1.12, 30.57], [6.12, 0.25, 28.36], [2.32, 0.23, 39.56], [1.05, 10.07, 37.37], [2.32, 0.23, 35.12], [1.04, 10.07, 32.85], [2.31, 0.25, 30.62], [1.05, 10.1, 28.42], [7.38, 3.81, 39.56], [6.12, 2.92, 37.37], [7.38, 3.81, 35.12], [6.11, 2.92, 32.85], [7.38, 3.81, 30.56], [6.12, 2.93, 28.36], [2.32, 2.92, 39.56], [1.05, 2.02, 37.37], [2.32, 2.91, 35.12], [1.05, 2.02, 32.86], [2.31, 2.92, 30.57], [1.05, 2.03, 28.35]], "largest_force_eV_per_A": 0.049}, "notes_on_the_results": {"known_limit": "Against measurements of liquid metals on crystals with a gap, this method's works of separation did worse than predicting no change. They are those of ideal, clean faces, and can be many times the measured ones, above all on diamond, SiC and nitrides. Our DFT code often warns that a k-mesh, which is shifted off Γ, lacks the crystal's symmetry. For 107 bulk crystals with that warning, the HSE06 gaps were within 0.1 eV of VASP's. Its effect on the slabs is untested. ", "warnings": ["La₂Hf₂O₇'s bare levels, and so the dipole, are those of its partly filled plane, and may be far from a real surface's. So may the line-up, where the crystals hardly bond."]}, "run_times": ["structure search with the learned potential PET-MAD and D3 (182 atoms): 268 s on 16 vCPUs (Intel Xeon).", "r²SCAN+rVV10 potentials and edges of a bulk crystal in our DFT code (22 atoms): 9 s on 16 vCPUs (AMD EPYC).", "HSE06 band edges of a bulk crystal in our DFT code (22 atoms): 20 s on 60 vCPUs (AMD EPYC).", "r²SCAN+rVV10 relaxation of a slab in our DFT code, 3 runs (72 to 182 atoms): 56 to 638 s each on 16 vCPUs (AMD EPYC).", "r²SCAN+rVV10 single point of a slab in our DFT code (182 atoms): 272 s on 60 vCPUs (AMD EPYC).", "r²SCAN+rVV10 single point of a slab in our DFT code, 2 runs (72 to 110 atoms): 91 to 145 s each on 16 vCPUs (AMD EPYC)."]}